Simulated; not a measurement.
{"material": "P6/mmm VB₂(10-12) on P2/c ScTaO₄(11-1)", "family": "metals on semiconductors and insulators", "design": {"substrate": "ScTaO4", "film": "VB2", "fit": 1}, "method": "One abrupt interface between two stoichiometric slabs in vacuum, at 0 K, with the film strained to the substrate. Indices are on the axes of each space group's standard setting. Each crystal was relaxed beforehand in r²SCAN+rVV10 in VASP. The learned potential PET-MAD ranked its faces and endings, and with D3 chose the arrangement, and but for magnetic metals and some other magnets set the film's thinning and inner displacements and each slab's far face, which DFT holds as they are. r²SCAN+rVV10 in our DFT code (PAW, 480 eV, dipole correction) relaxed up to 6 Å on each side of the interface, and the same atoms of each slab alone, for up to three pairs of endings. The values are those of the pair with the highest work of separation less the cost of its two cuts, which is the potential's less what the bare slabs gain in DFT. Band edges are those of the unstrained bulk crystals in HSE06, plus any spin–orbit shift from r²SCAN in VASP, lined up by the atoms' potentials in each slab's middle, and followed to the interface along any field there.", "check_against_measurements": {"summary": "The barriers were compared with published measurements on 249 pairs, whatever face was measured and with a pair's two barriers related by its measured gap, and were 0.45 eV off for electrons and 0.53 for holes (root mean square), with the largest misses on wide gaps. Their differences between two substrates under one metal beat predicting none, though for electrons only narrowly without the gaps of over 5 eV, but those between two metals on one substrate didn't: they were 0.44 eV off against 0.38, though 70% of those measured at 0.2 eV or more had the right sign. The works were compared with those of 62 pairs, mostly from liquid drops on ceramics or glass and then raised by 28% (the median by which the solid metals' calculated surface energies exceed their liquids' measured surface tensions), and were 0.76 J/m² too high on average, most of all on nitrides, SiC and diamond, and their differences were worse than predicting none (1.04 against 0.54 J/m²). The dipole is unchecked. Where two metals' barriers were calculated to differ by 0.65 eV or more, the measured difference was typically a third of that, so a ranking of metals is the calculation's, and may not hold in real contacts. The 25 electron barriers that were calculated at 0.6 eV or less, with 1.5 eV or more for holes, were 0.5 eV too low on average. About a fifth of the library was added after this comparison: most of its magnets, ordered alloys and semimetals, every crystal of over 24 atoms, and those with Pr, Nd or a noble gas. Eleven electron barriers with those metals, seven of them Cr's, were then 0.77 eV off, or 0.43 without Cr on BN, which was 2.2 eV too low. Three more were stopped unfinished.", "properties": {"electron barrier": {"bar": "missed, with an error in a change of substrate of 0.63 eV, against a bar of 0.40 and 1.31 for predicting no change", "least_change_taken_as_resolved": "0.65 eV"}, "hole barrier": {"bar": "missed, with an error in a change of substrate of 0.80 eV, against a bar of 0.40 and 1.71 for predicting no change", "least_change_taken_as_resolved": "0.8 eV"}}, "failed": {"a barrier's change between two metals on one substrate": "an error of 0.44 eV, against a bar of 0.40 and 0.38 for predicting no change", "work of separation": "an error in a change of 1.04 J/m², against a bar of 0.45 and 0.54 for predicting no change"}}, "known_limit": "Against measurements of liquid metals on crystals with a gap, this method's works of separation did worse than predicting no change. They are those of ideal, clean faces, and can be many times the measured ones, above all on diamond, SiC and nitrides.", "warnings": ["Nothing tests how far the two crystals would react in time, or whether this interface could be grown. Other faces, endings or oxygen contents can give very different values."], "caution": "Some of these results are doubtful; see the notes after them.", "substrate": {"formula": "ScTaO4", "space_group": "P2/c", "lattice_lengths_A": [4.803, 5.675, 5.108], "face": "(11-1)", "cells_in_the_ending": 1, "outer_planes_before_relaxing": "O₂, O at 0.4 Å, ScTaO₂ at 1.1 Å, ScTa at 1.4 Å", "on_the_relaxed_bare_face": "each element's outermost atom lies at a depth of 0.0 Å for O, 0.8 Å for Sc and 1.0 Å for Ta", "hse06_gap_eV": 5.79, "r2scan_rvv10_gap_without_spin_orbit_coupling_eV": 4.66, "spin_orbit_coupling_included": true, "bare_ionisation_energy_eV": 8.51, "bare_electron_affinity_eV": 2.72}, "film": {"formula": "VB2", "space_group": "P6/mmm", "lattice_lengths_A": [2.986, 2.986, 3.008], "face": "(10-12)", "cells_in_the_ending": 1, "outer_planes_before_relaxing": "V, B at 0.4 Å, B at 0.9 Å, V at 1.3 Å", "on_the_relaxed_bare_face": "each element's outermost atom lies at a depth of 0.0 Å for V and 0.3 Å for B", "note": "The lattice lengths are the unstrained crystal's, and the bare levels the strained film's.", "bare_work_function_eV": 3.9}, "fit": "5 cells of VB₂(10-12) on 2 of ScTaO₄(11-1), with [4-2-2-3] along [101], in 92.6 Å² and 264 atoms; the film is strained by +4.2% and −0.4% in the plane and −0.4% along its normal", "values": {"electron_barrier_eV": 1.57, "hole_barrier_eV": 4.22, "work_of_separation_J_per_m2": 1.79, "shortest_distance_across_A": 1.49, "interface_dipole_eV": -0.39}, "standard_errors": {}, "definitions": {"electron_barrier_eV": "The substrate's conduction edge less the Fermi level.", "hole_barrier_eV": "The Fermi level less the substrate's valence edge.", "work_of_separation_J_per_m2": "The energy to part the interface into two relaxed slabs, with the film still strained.", "shortest_distance_across_A": "The shortest distance between an atom of the substrate and one of the film.", "interface_dipole_eV": "How far joining raises the film's levels against the substrate's, from where a common vacuum level puts them."}, "search": ["the learned potential PET-MAD, with D3's dispersion, relaxed 32 placings of 2 pairs of endings, and has a work of separation of 2.03 J/m² for this one", "ScTaO₄ ends, before relaxing and in one cell of its face, in O₂, O at 0.4 Å, ScTaO₂ at 1.1 Å, ScTa at 1.4 Å", "VB₂ ends, before relaxing and in one cell of its face, in V, B at 0.4 Å, B at 0.9 Å, V at 1.3 Å"], "other_endings": ["in the same DFT with VB₂ ending in B, B at 0.4 Å, V at 0.9 Å, B at 1.3 Å, which ranks 0.58 J/m² behind: electron barrier 1.74 eV, hole barrier 4.05 eV, dipole +0.61 eV and work of separation 1.20 J/m², with a bare work function of 5.07 eV for VB₂ and B–O nearest across (its joined cell's furthest atom, of O, moved 0.81 Å)"], "bonding": "shortest distance across 1.49 Å (B–O, the film's atom first); contacts within 1.17 times their covalent radii and 0.7 Å of both atoms' shortest: B–O 1.1 per nm² at 1.49 Å, V–O 11.9 per nm² at 1.95–2.21 Å, B–Ta 4.3 per nm² at 2.37–2.74 Å, B–Sc 5.4 per nm² at 2.63–2.86 Å, V–Ta 1.1 per nm² at 2.79 Å", "structure": {"cell_A": [[6.922, 0.0, 0.0], [-0.437, 13.381, 0.0], [0.0, 0.0, 40.96]], "symbols": "O O O Sc Ta O O Ta Sc O O O O O O Sc Ta O O Sc Ta O O O O O O Sc Ta O O Ta Sc O O O O O O Sc Ta O O Ta Sc O O O O O O Sc Ta O O Ta Sc O O O O O O Sc Ta O O Sc Ta O O O O O O Sc Ta O O Ta Sc O O O O O O Sc Ta O O Sc Ta O O O O O O Sc Ta O O Ta Sc O O O O O O Sc Ta O O Ta Sc O O O O O O Sc Ta O O Ta Sc O O O O O O Sc Ta O O Sc Ta O O O B B V B B V B B V B B V B B V B B V B B V B B V B B V B B V B B V B B V B B V B B V B B V B B V B B V B B V B B V B B V B B V B B V B B V B B V B B V B B V B B V B B V B B V B B V B B V B B V B B V B B V B B V B B V B B V B B V B B V B B V", "substrate_atoms": 144, "positions_from_the_learned_potential_A": [[1.94, 0.58, 6.55], [4.62, 0.7, 6.67], [0.04, 2.72, 6.79], [5.05, 2.59, 7.4], [6.66, 6.24, 7.52], [3.0, 3.19, 7.34], [5.25, 4.78, 7.43], [1.48, 2.02, 7.67], [3.28, 5.26, 7.9], [1.19, 5.18, 8.28], [0.15, 0.53, 8.57], [2.95, 0.7, 8.9], [5.25, 2.5, 9.43], [1.09, 2.63, 9.59], [3.42, 4.62, 9.83], [1.35, 4.53, 10.32], [6.7, 1.19, 10.36], [6.25, 5.05, 10.5], [4.82, 13.38, 10.68], [3.24, 0.51, 10.89], [4.85, 3.84, 10.83], [1.18, 0.4, 11.35], [3.42, 2.44, 11.58], [6.21, 2.55, 11.77], [1.59, 4.38, 12.44], [4.37, 4.51, 12.63], [6.63, 6.53, 12.87], [4.6, 6.43, 13.39], [2.98, 3.08, 13.39], [6.25, 0.24, 13.52], [1.55, 1.88, 13.69], [1.14, 5.73, 13.82], [6.44, 2.38, 13.82], [4.41, 2.28, 14.34], [6.67, 4.31, 14.58], [2.53, 4.43, 14.77], [4.83, 6.26, 15.45], [0.69, 6.38, 15.64], [6.63, 1.71, 15.88], [4.6, 1.61, 16.39], [6.22, 4.96, 16.39], [2.57, 2.12, 16.53], [4.79, 3.76, 16.69], [1.14, 0.92, 16.83], [2.76, 4.26, 16.83], [0.73, 4.16, 17.34], [2.99, 6.18, 17.58], [5.77, 6.3, 17.78], [4.77, 1.33, 18.52], [0.66, 1.57, 18.68], [2.97, 3.55, 18.88], [0.94, 3.54, 19.36], [6.3, 0.1, 19.44], [5.82, 3.94, 19.49], [1.13, 5.66, 19.67], [4.41, 2.77, 19.84], [6.02, 6.15, 19.76], [4.02, 6.06, 20.3], [2.87, 1.38, 20.63], [5.68, 1.36, 20.87], [1.13, 3.58, 21.47], [3.87, 3.45, 21.59], [6.21, 5.42, 21.72], [4.26, 5.34, 22.32], [2.25, 2.18, 22.27], [2.41, 6.04, 22.49], [0.95, 0.88, 22.62], [5.76, 0.73, 22.87], [0.77, 5.17, 22.84], [3.74, 1.63, 23.48], [4.26, 4.42, 24.19], [1.69, 3.54, 23.79], [5.18, 7.27, 6.55], [0.94, 7.39, 6.67], [3.29, 9.41, 6.79], [1.37, 9.28, 7.4], [2.98, 12.93, 7.52], [6.24, 9.89, 7.34], [1.57, 11.47, 7.43], [4.73, 8.72, 7.67], [6.53, 11.95, 7.9], [4.43, 11.87, 8.28], [3.4, 7.22, 8.57], [6.19, 7.39, 8.9], [1.57, 9.19, 9.43], [4.33, 9.32, 9.59], [-0.26, 11.31, 9.83], [4.59, 11.22, 10.32], [3.02, 7.89, 10.36], [2.57, 11.74, 10.5], [1.58, 6.68, 10.68], [6.48, 7.2, 10.89], [1.17, 10.53, 10.83], [4.42, 7.09, 11.35], [-0.26, 9.13, 11.58], [2.53, 9.24, 11.77], [4.83, 11.07, 12.44], [0.69, 11.2, 12.63], [2.95, 13.22, 12.87], [0.92, 13.12, 13.39], [6.22, 9.77, 13.39], [2.57, 6.93, 13.52], [4.79, 8.57, 13.69], [4.38, 12.42, 13.82], [2.76, 9.07, 13.82], [0.73, 8.98, 14.34], [2.99, 11.0, 14.58], [5.77, 11.12, 14.77], [1.15, 12.95, 15.45], [3.93, 13.07, 15.64], [2.95, 8.4, 15.88], [0.92, 8.31, 16.39], [2.54, 11.65, 16.39], [5.81, 8.81, 16.53], [1.11, 10.45, 16.69], [4.38, 7.61, 16.83], [6.0, 10.95, 16.83], [3.97, 10.85, 17.34], [6.23, 12.87, 17.58], [2.09, 13.0, 17.78], [1.18, 8.16, 18.44], [3.96, 8.28, 18.66], [6.21, 10.3, 18.86], [4.21, 10.16, 19.49], [2.57, 6.86, 19.39], [2.2, 10.78, 19.67], [4.42, 12.26, 19.81], [0.76, 9.53, 19.77], [2.45, 12.92, 19.7], [0.45, 12.74, 20.37], [6.28, 8.06, 20.53], [2.16, 8.26, 20.74], [4.37, 9.8, 21.76], [0.1, 10.18, 21.47], [2.8, 12.65, 22.73], [0.71, 11.97, 22.39], [5.97, 8.67, 22.35], [5.57, 12.17, 22.56], [4.6, 7.43, 22.86], [2.65, 8.2, 22.78], [3.92, 11.15, 23.22], [0.5, 7.46, 22.92], [2.06, 10.31, 22.93], [6.58, 9.63, 24.06], [5.06, 8.87, 34.41], [5.16, 7.17, 34.17], [3.2, 8.11, 33.63], [0.99, 9.16, 33.45], [1.04, 7.49, 33.01], [5.86, 8.49, 32.4], [3.7, 9.52, 32.0], [3.78, 7.83, 31.56], [1.66, 8.84, 31.15], [5.18, 7.17, 30.72], [5.23, 5.49, 30.29], [4.4, 9.18, 29.87], [2.28, 10.19, 29.43], [2.33, 8.52, 29.0], [5.85, 6.86, 28.58], [3.72, 7.87, 28.13], [3.77, 6.19, 27.72], [2.95, 9.88, 27.28], [6.46, 8.19, 26.83], [0.92, 9.18, 26.48], [4.35, 7.54, 26.07], [2.38, 8.48, 25.46], [2.38, 6.82, 25.24], [0.4, 7.86, 24.85], [6.35, 11.55, 34.41], [6.46, 9.85, 34.17], [4.5, 10.78, 33.63], [2.29, 11.83, 33.45], [2.34, 10.16, 33.01], [0.24, 11.16, 32.4], [5.0, 12.19, 32.0], [5.07, 10.51, 31.56], [2.95, 11.52, 31.15], [6.48, 9.84, 30.72], [6.53, 8.17, 30.29], [5.7, 11.86, 29.87], [3.57, 12.86, 29.43], [3.62, 11.2, 28.99], [0.21, 9.53, 28.58], [5.0, 10.54, 28.13], [5.07, 8.87, 27.68], [4.21, 12.54, 27.28], [0.79, 10.88, 26.82], [2.11, 11.9, 26.33], [5.67, 10.22, 25.91], [3.54, 11.23, 25.52], [3.67, 9.55, 25.09], [1.55, 10.37, 24.81], [1.16, 0.84, 34.41], [0.84, 12.52, 34.17], [6.23, 0.08, 33.63], [4.03, 1.13, 33.45], [3.63, 12.84, 33.01], [1.97, 0.46, 32.4], [6.73, 1.49, 32.0], [6.37, 13.19, 31.56], [4.69, 0.81, 31.15], [0.85, 12.52, 30.72], [0.91, 10.84, 30.29], [0.51, 1.16, 29.87], [5.31, 2.16, 29.45], [5.35, 0.48, 29.01], [1.5, 12.2, 28.56], [6.29, 13.21, 28.13], [6.34, 11.53, 27.68], [5.97, 1.83, 27.34], [2.52, 0.19, 26.77], [3.9, 1.2, 26.42], [-0.0, 12.92, 26.04], [5.35, 0.5, 25.52], [4.89, 12.24, 25.15], [2.94, 13.3, 24.71], [2.46, 3.52, 34.41], [2.57, 1.82, 34.17], [0.61, 2.76, 33.63], [5.32, 3.81, 33.45], [5.37, 2.14, 33.01], [3.27, 3.14, 32.4], [1.11, 4.17, 32.0], [1.18, 2.48, 31.56], [5.99, 3.49, 31.15], [2.59, 1.81, 30.72], [2.64, 0.14, 30.29], [1.8, 3.83, 29.87], [6.62, 4.84, 29.44], [6.66, 3.16, 29.03], [3.24, 1.49, 28.58], [1.12, 2.51, 28.16], [1.16, 0.83, 27.71], [0.4, 4.52, 27.34], [3.86, 2.86, 26.87], [5.29, 3.83, 26.59], [1.73, 2.17, 26.12], [6.66, 3.14, 25.6], [6.65, 1.52, 25.21], [4.68, 2.58, 24.93], [3.76, 6.19, 34.41], [3.87, 4.49, 34.17], [1.9, 5.43, 33.63], [6.62, 6.48, 33.45], [6.66, 4.81, 33.01], [4.57, 5.81, 32.4], [2.4, 6.84, 32.0], [2.48, 5.16, 31.56], [0.36, 6.17, 31.15], [3.88, 4.49, 30.72], [3.94, 2.82, 30.29], [3.1, 6.51, 29.87], [0.99, 7.52, 29.44], [1.04, 5.85, 29.02], [4.54, 4.18, 28.61], [2.43, 5.19, 28.16], [2.47, 3.53, 27.71], [1.66, 7.19, 27.32], [5.19, 5.54, 26.89], [6.54, 6.52, 26.37], [3.19, 4.89, 26.04], [1.07, 5.79, 25.44], [1.04, 4.1, 25.01], [5.9, 5.02, 24.95]], "relaxed_positions_A": [[1.94, 0.58, 6.55], [4.62, 0.7, 6.67], [0.04, 2.72, 6.79], [5.05, 2.59, 7.4], [6.66, 6.24, 7.52], [3.0, 3.19, 7.34], [5.25, 4.78, 7.43], [1.48, 2.02, 7.67], [3.28, 5.26, 7.9], [1.19, 5.18, 8.28], [0.15, 0.53, 8.57], [2.95, 0.7, 8.9], [5.25, 2.5, 9.43], [1.09, 2.63, 9.59], [3.42, 4.62, 9.83], [1.35, 4.53, 10.32], [6.7, 1.19, 10.36], [6.25, 5.05, 10.5], [4.82, 13.38, 10.68], [3.24, 0.51, 10.89], [4.85, 3.84, 10.83], [1.18, 0.4, 11.35], [3.42, 2.44, 11.58], [6.21, 2.55, 11.77], [1.59, 4.38, 12.44], [4.37, 4.51, 12.63], [6.63, 6.53, 12.87], [4.6, 6.43, 13.39], [2.98, 3.08, 13.39], [6.25, 0.24, 13.52], [1.55, 1.88, 13.69], [1.14, 5.73, 13.82], [6.44, 2.38, 13.82], [4.41, 2.28, 14.34], [6.67, 4.31, 14.58], [2.53, 4.43, 14.77], [4.83, 6.26, 15.45], [0.69, 6.38, 15.64], [6.63, 1.71, 15.88], [4.6, 1.61, 16.39], [6.22, 4.96, 16.39], [2.57, 2.12, 16.53], [4.79, 3.76, 16.69], [1.14, 0.92, 16.83], [2.76, 4.26, 16.83], [0.73, 4.16, 17.34], [2.99, 6.18, 17.58], [5.77, 6.3, 17.78], [4.79, 1.34, 18.49], [0.67, 1.57, 18.66], [2.97, 3.54, 18.86], [0.94, 3.53, 19.38], [6.29, 0.11, 19.45], [5.81, 3.92, 19.47], [1.14, 5.66, 19.66], [4.4, 2.77, 19.85], [6.01, 6.15, 19.78], [4.02, 6.04, 20.28], [2.87, 1.36, 20.62], [5.69, 1.36, 20.86], [1.12, 3.54, 21.43], [3.87, 3.45, 21.58], [6.2, 5.38, 21.68], [4.27, 5.33, 22.38], [2.24, 2.17, 22.28], [2.41, 6.02, 22.47], [0.95, 0.86, 22.63], [5.76, 0.73, 22.9], [0.75, 5.17, 22.81], [3.72, 1.63, 23.49], [4.23, 4.41, 24.22], [1.66, 3.56, 23.74], [5.18, 7.27, 6.55], [0.94, 7.39, 6.67], [3.29, 9.41, 6.79], [1.37, 9.28, 7.4], [2.98, 12.93, 7.52], [6.24, 9.89, 7.34], [1.57, 11.47, 7.43], [4.73, 8.72, 7.67], [6.53, 11.95, 7.9], [4.43, 11.87, 8.28], [3.4, 7.22, 8.57], [6.19, 7.39, 8.9], [1.57, 9.19, 9.43], [4.33, 9.32, 9.59], [-0.26, 11.31, 9.83], [4.59, 11.22, 10.32], [3.02, 7.89, 10.36], [2.57, 11.74, 10.5], [1.58, 6.68, 10.68], [6.48, 7.2, 10.89], [1.17, 10.53, 10.83], [4.42, 7.09, 11.35], [-0.26, 9.13, 11.58], [2.53, 9.24, 11.77], [4.83, 11.07, 12.44], [0.69, 11.2, 12.63], [2.95, 13.22, 12.87], [0.92, 13.12, 13.39], [6.22, 9.77, 13.39], [2.57, 6.93, 13.52], [4.79, 8.57, 13.69], [4.38, 12.42, 13.82], [2.76, 9.07, 13.82], [0.73, 8.98, 14.34], [2.99, 11.0, 14.58], [5.77, 11.12, 14.77], [1.15, 12.95, 15.45], [3.93, 13.07, 15.64], [2.95, 8.4, 15.88], [0.92, 8.31, 16.39], [2.54, 11.65, 16.39], [5.81, 8.81, 16.53], [1.11, 10.45, 16.69], [4.38, 7.61, 16.83], [6.0, 10.95, 16.83], [3.97, 10.85, 17.34], [6.23, 12.87, 17.58], [2.09, 13.0, 17.78], [1.18, 8.16, 18.41], [3.97, 8.29, 18.64], [6.21, 10.29, 18.85], [4.23, 10.15, 19.54], [2.58, 6.85, 19.41], [2.21, 10.77, 19.67], [4.43, 12.26, 19.8], [0.76, 9.51, 19.78], [2.44, 12.91, 19.72], [0.44, 12.74, 20.35], [6.31, 8.05, 20.52], [2.17, 8.26, 20.73], [4.4, 9.84, 21.75], [0.1, 10.18, 21.47], [2.81, 12.64, 22.71], [0.7, 11.93, 22.41], [5.98, 8.65, 22.37], [5.57, 12.17, 22.57], [4.58, 7.44, 22.76], [2.61, 8.17, 22.84], [3.93, 11.15, 23.21], [0.51, 7.45, 22.93], [2.07, 10.28, 22.93], [6.59, 9.61, 24.07], [5.05, 8.86, 34.46], [5.16, 7.16, 34.23], [3.2, 8.09, 33.68], [0.99, 9.14, 33.51], [1.04, 7.47, 33.06], [5.86, 8.47, 32.45], [3.7, 9.5, 32.05], [3.77, 7.82, 31.62], [1.66, 8.83, 31.21], [5.18, 7.15, 30.77], [5.23, 5.48, 30.35], [4.4, 9.17, 29.92], [2.28, 10.18, 29.47], [2.34, 8.51, 29.05], [5.83, 6.85, 28.62], [3.72, 7.86, 28.17], [3.78, 6.18, 27.76], [2.95, 9.86, 27.3], [6.46, 8.19, 26.86], [0.92, 9.17, 26.5], [4.34, 7.53, 26.12], [2.37, 8.47, 25.46], [2.39, 6.8, 25.28], [0.4, 7.8, 24.89], [6.35, 11.53, 34.46], [6.46, 9.83, 34.23], [4.5, 10.77, 33.68], [2.29, 11.82, 33.51], [2.34, 10.15, 33.06], [0.24, 11.15, 32.45], [5.0, 12.18, 32.05], [5.07, 10.5, 31.62], [2.95, 11.51, 31.21], [6.48, 9.83, 30.77], [6.53, 8.15, 30.35], [5.7, 11.85, 29.92], [3.57, 12.85, 29.47], [3.62, 11.18, 29.03], [0.21, 9.51, 28.62], [5.01, 10.52, 28.17], [5.07, 8.86, 27.72], [4.22, 12.52, 27.3], [0.79, 10.87, 26.83], [2.1, 11.89, 26.36], [5.64, 10.2, 25.97], [3.56, 11.21, 25.55], [3.67, 9.53, 25.12], [1.59, 10.38, 24.83], [1.16, 0.83, 34.46], [0.84, 12.51, 34.23], [6.23, 0.07, 33.68], [4.02, 1.12, 33.51], [3.63, 12.83, 33.06], [1.97, 0.45, 32.45], [6.73, 1.48, 32.05], [6.37, 13.17, 31.62], [4.69, 0.8, 31.21], [0.85, 12.51, 30.77], [0.91, 10.83, 30.35], [0.51, 1.14, 29.92], [5.31, 2.14, 29.49], [5.36, 0.47, 29.06], [1.5, 12.19, 28.59], [6.3, 13.19, 28.17], [6.34, 11.52, 27.71], [5.98, 1.82, 27.37], [2.52, 0.18, 26.79], [3.9, 1.18, 26.44], [-0.02, 12.92, 26.09], [5.36, 0.48, 25.52], [4.9, 12.22, 25.16], [2.96, 13.26, 24.75], [2.46, 3.5, 34.46], [2.57, 1.8, 34.23], [0.61, 2.74, 33.68], [5.32, 3.79, 33.51], [5.37, 2.12, 33.06], [3.27, 3.12, 32.45], [1.1, 4.15, 32.05], [1.18, 2.47, 31.62], [5.98, 3.48, 31.21], [2.58, 1.8, 30.77], [2.64, 0.13, 30.35], [1.8, 3.82, 29.92], [6.61, 4.83, 29.48], [6.66, 3.15, 29.08], [3.23, 1.48, 28.62], [1.12, 2.49, 28.21], [1.16, 0.82, 27.75], [0.39, 4.51, 27.39], [3.86, 2.84, 26.9], [5.29, 3.82, 26.61], [1.72, 2.18, 26.17], [6.66, 3.14, 25.61], [6.66, 1.51, 25.24], [4.66, 2.57, 24.95], [3.76, 6.18, 34.46], [3.87, 4.48, 34.23], [1.9, 5.42, 33.68], [6.62, 6.47, 33.51], [6.66, 4.8, 33.06], [4.57, 5.8, 32.45], [2.4, 6.83, 32.05], [2.48, 5.14, 31.62], [0.36, 6.15, 31.21], [3.88, 4.48, 30.77], [3.94, 2.8, 30.35], [3.1, 6.49, 29.92], [0.99, 7.51, 29.48], [1.04, 5.83, 29.07], [4.54, 4.16, 28.66], [2.43, 5.17, 28.2], [2.47, 3.5, 27.76], [1.66, 7.18, 27.36], [5.19, 5.52, 26.92], [6.54, 6.51, 26.42], [3.2, 4.86, 26.09], [1.1, 5.76, 25.46], [1.07, 4.06, 25.02], [5.92, 5.04, 24.98]], "largest_force_eV_per_A": 0.029}, "notes_on_the_results": {"warnings": ["The joined cell has rearranged, moving an atom of O in ScTaO₄ by 2.4 Å, and another search could end elsewhere.", "The crystals have begun to react or mix, and the values include that. These atoms have lost at least half of their shortest bonds to their own crystal, and are bonded to the other: 2 O of ScTaO₄ (from Ta to V)."]}, "run_times": ["structure search with the learned potential PET-MAD and D3 (264 atoms): 499 s on 16 vCPUs (Intel Xeon).", "r²SCAN+rVV10 potentials and edges of a bulk crystal in our DFT code (12 atoms): 5 s on 16 vCPUs (AMD EPYC).", "HSE06 band edges of a bulk crystal in our DFT code (12 atoms): 11 s on 16 vCPUs (AMD EPYC).", "r²SCAN+rVV10 relaxation of a slab in our DFT code, 5 runs (120 to 264 atoms): 76 to 1,178 s each on 16 vCPUs (AMD EPYC, Intel Xeon).", "r²SCAN+rVV10 single point of a slab in our DFT code, 2 runs (264 atoms): 373 to 617 s each on 60 vCPUs (Intel Xeon).", "r²SCAN+rVV10 single point of a slab in our DFT code, 3 runs (120 to 144 atoms): 131 to 227 s each on 16 vCPUs (AMD EPYC, Intel Xeon)."]}